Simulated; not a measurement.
{"formula": "CsAlH", "space_group": "R-3m", "property": "orbital make-up of the electronic states", "method": {"name": "r²SCAN+rVV10, with Löwdin's projections of the states", "program": "our DFT code", "known_error": "In our tests on 61 crystals, our DFT code and VASP agreed within 0.05 eV on a centre and 1 point on a share nine times in ten, but another choice of orbitals often changes a share by 10 to 60% of itself, and typically moves a centre by 0.1 eV, or by 0.3 for an early metal's d and 0.7 for a metal's p."}, "notes": ["Our DFT code projects the states on free atoms' orbitals, made orthogonal by Löwdin's method, and our own script averages over energy, so counts and shares are approximate.", "A shell's centre is the mean energy of the middle 80% of its filled states, over all its element's atoms, and its marks are the means around their 10% and 90% points. Its count includes its share of the bonds, so a formally empty shell has one too.", "Energies are from the valence-band top, and states are counted down to −12 eV, or −17 for Cs 5p and Al 3p. A shell may have gaps between its marks, so its centre is a mean and needn't be a level. Weight in a distant band can pull a mark far out, and the centre too.", "The shares of the highest filled and the lowest empty state are means over any states that are degenerate with them. Those within 0.3 eV can differ, since a flatter band nearby can outweigh that state.", "The empty d shell of Cs isn't projected on, so the other atoms' shares take in part of that weight.", "These states are calculated without spin–orbit coupling, which would split Cs 5p."], "caution": "Some of these results are doubtful; see the notes after them.", "structure": {"cell": {"a": 4.938, "c": 22.882}, "sites": [["Cs", "6c", 0, 0, 0.1044], ["Al", "6c", 0, 0, 0.324], ["H", "6c", 0, 0, 0.2492]], "relaxed_in": "r²SCAN+rVV10", "starting_structure": "a guess, made by putting other elements into a known structure and scaling its cell"}, "values": {"filled_shells": {"Cs 5p": {"electrons_per_atom": 5.9, "centre_eV": -10.34, "lower_mark_eV": -10.8, "upper_mark_eV": -9.5}, "Al 3p": {"electrons_per_atom": 2.3, "centre_eV": -2.14, "lower_mark_eV": -6.8, "upper_mark_eV": -0.5}, "H 1s": {"electrons_per_atom": 1.3, "centre_eV": -4.61, "lower_mark_eV": -7.6, "upper_mark_eV": -2.6}}, "shares_within_0.3_eV_of_the_valence_band_top_percent": {"Al 3p": 92, "the rest": 8}, "shares_within_0.3_eV_of_the_conduction_band_bottom_percent": {"Al 3p": 26, "H 1s": 8, "the rest": 66}, "shares_of_the_highest_filled_state_percent": {"Al 3p": 93, "the rest": 7}, "shares_of_the_lowest_empty_state_percent": {"Al 3p": 16, "H 1s": 8, "the rest": 75}}, "ground_state": {"method": "r²SCAN+rVV10", "program": "our DFT code", "energy_above_hull_meV_per_atom": 62, "magnetic_order": "none"}, "notes_on_the_results": {"notes": ["The highest energy at which Cs 5p holds most of the states is −9.90 eV, and the next band begins 2.70 eV above that.", "The rest of the states lies in shells that aren't named, such as most elements' outer s, or in no orbital, as between the atoms. At the conduction-band bottom it is so large that the named shells are a poor description. Most metals' empty p shells aren't projected on, so their neighbours' counts and shares take in part of that weight.", "The remaining notes are on the crystal's structure and ground state.", "In r²SCAN+rVV10, a gap as narrow as this crystal's is often half the real one, or less."]}, "run_times": {"this_property": ["Our DFT code, r²SCAN+rVV10 single point with density of states (6 atoms, 7×7×7 k-mesh, 13×13×13 k-mesh for the density of states): 15 s on 16 vCPUs (Intel Xeon)."]}}